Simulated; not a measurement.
{"title": "Electromigration barriers: the Ru adatom on Ru2Si(001)", "crystal": {"formula": "Ru2Si", "structure": "space group Pnma", "space group": "Pnma (62)"}, "face": "An ideal cut, bare and relaxed, with no search for a reconstruction or segregation. It has Ru and Si outermost. Of this plane's 6 ideal cuts it's the lowest in r²SCAN, at the exact composition. Those cuts are all between whole layers. A face with only part of its top layer wasn't among them, and can be lower.", "method": "Plane-wave PAW DFT, in a periodic supercell at 0 K, from structures that a learned potential proposed.", "no_result": "The clean face's cell of 96 atoms has an unstable vibration in r²SCAN, of 1.7i THz, so at 0 K it would distort, and its defects' energies aren't given. That is with 0.25 eV of smearing and k-points up to 0.26 Å⁻¹ apart. A slight instability can be an error of those or of the functional, and warmth can steady a real one.", "run_times": ["r²SCAN relaxation of the crystal, and its stresses in each functional, in the DFT code (12 atoms): 157 s on 16 vCPUs (AMD EPYC).", "r²SCAN relaxation of the clean face in the DFT code (16 atoms): 12 s on 16 vCPUs (AMD EPYC).", "r²SCAN relaxation (96 atoms): 117 s on 16 vCPUs (Intel Xeon).", "r²SCAN single point, with a search for lower electronic states, in the DFT code (96 atoms): 40 s on one H100.", "PBEsol single point, with a search for lower electronic states, in the DFT code (96 atoms): 23 s on one H100.", "RPBE single point, with a search for lower electronic states, in the DFT code (96 atoms): 18 s on one H100.", "r²SCAN vibrations in the DFT code (96 atoms): 57 s on one H100."]}